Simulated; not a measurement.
{"reaction": "Ir(hfac)(CO)2 + HCl → IrCl(CO)2 + Hhfac", "what": "Protolysis in the gas: the Cl of HCl takes the place of hfac on Ir, and that leaves with its H.", "abbreviations": {"Hhfac": "hexafluoroacetylacetone (enol), C5H2O2F6", "hfac": "hexafluoroacetylacetonate, C5HO2F6"}, "about": "One reaction of two uncharged molecules in the gas. The first is a precursor for atomic layer or chemical vapour deposition, a fragment of one or the product of its earlier exchanges, and the other a co-reactant, etchant, by-product or radical that it may meet. Such reactions run where doses overlap, and are only analogues of those on a surface. The reaction was listed by rule, so the same pair may react faster in another way, and its molecules may never have been made. Each is taken as a monomer, though some, such as BH3 and many of Al's, dimerise. Formulas show which atoms are joined, and no multiple bonds.", "method": {"program": "PySCF 2.15.1, in Gaussian basis sets with density fitting. Elements beyond Kr have scalar-relativistic core potentials, and lighter ones no relativity.", "search": "The learned potential OrbMol-v2 searched each molecule's shapes, conformers and spins. It sought the path from random guesses with the bonds half made, and by drawing the free molecules together, and followed each saddle down on both sides. Isomers of one complex are taken to interconvert freely.", "structures": "The lowest few forms of each molecule and the lowest path's saddles were relaxed in ωB97X-D3(BJ), in def2-TZVP with def2-SVP on C and H. So were that path's intermediates, and the reactants' complex and the deepest one where the potential binds them by over 34 kJ/mol, in one whole spin. That functional also gave the harmonic vibrations (by finite differences), the dipoles, the Mayer bond orders and the Hirshfeld charges, whose free atoms are spherical, spin-restricted Hartree–Fock ones.", "energies": "Single points on those structures in def2-TZVPD, with no counterpoise correction. ωB97M-V is the main method, and each molecule has the spin that is lowest in it. Open shells are unrestricted, and so is a singlet saddle, pair's complex or molecule with a partly filled d shell, where ωB97X-D3(BJ) finds that lower. Those states were tested for stability only in that functional, from which the others start. The d⁰ molecules of Cr, Ru and Os were tested too, unless a doubt says otherwise, but are taken as open shells only where all four functionals prefer that by 8 kJ/mol or more, since exact exchange favours it. Other singlet molecules are restricted and untested. r²SCAN has no exact exchange, and usually puts barriers too low. Spin–orbit coupling is left out, but for the levels of free O, OH and halogen atoms, which are from separate first-order PBE0 runs in our DFT code.", "thermal_terms": "Ideal gases at 1 bar, of rigid rotors with unscaled harmonic vibrations, each in one conformer. The entropy of modes under about 100 cm⁻¹ is damped by Grimme's formula. All the methods share these terms.", "rates": "Transition-state theory from the free reactants over each saddle, with Eckart's tunnelling. That is in series with their meeting, as hard spheres 5 Å across, and with the products' parting, by detailed balance with such a meeting (or for a single product, with its falling apart at kT/h). They're forward rates, in the limit of high pressure, with any complex in a steady state. An error of 10 kJ/mol changes one eightfold at 300 °C. The shared entropies' error can be tenfold too, and isn't in the spread."}, "known_errors": ["Against measurements on small molecules, ωB97M-V missed three of our five marks. Its reaction enthalpies are off by 7 kJ/mol on average (8%) in 27 cases with no transition metal, which passed, and by 20 (24%) in 14 with one, which missed. Its 16 rates of abstraction are off threefold on average, which passed. Its 12 other rates are off twentyfold, and their changes between like cases by 106%, which missed. The worst are its only two of transition metals: Ti(NMe2)4 with NH3 is ten million times too slow, for no known reason, and Fe(CO)4 with H2, which changes spin, 20,000 times too fast. Its 20 activation energies are off by 7 kJ/mol (42%), which missed. In that order CCSD(T), which lacks that Ti case, is off by 6%, 16%, elevenfold, eightfold and 21%. Four more cases have no calculated rate. Nearly all the rates are of silanes and germanes, and none is of Mo, W, Ru, Rh or Ir, nor of an exchange between centres, a silylation, an addition to an oxo or a transfer of O.", "In 47 random cases with a rate, most of them small, a separate search from other random starts gave one over ten times higher in 1 (2%), by 300,000 times, and over ten times lower in 2.", "DFT refines only the potential's lowest saddle for a stage, unless that fails. "], "molecules": {"Ir(hfac)(CO)2": {"spin": "singlet", "reacting_bonds": ["Ir–O 2.05 Å, order 0.44; summed over that group's 2 donor atoms, 0.88"], "charges_e": ["Ir +0.10"], "dipole_D": 0.32, "symmetry_number": 2}, "HCl": {"spin": "singlet", "reacting_bonds": ["H–Cl 1.28 Å, order 0.99"], "dipole_D": 1.26, "symmetry_number": 1}, "IrCl(CO)2": {"spin": "singlet", "reacting_bonds": ["Ir–Cl 2.23 Å, order 0.98"], "charges_e": ["Ir +0.11"], "dipole_D": 1.59, "symmetry_number": 2}, "Hhfac": {"spin": "singlet", "reacting_bonds": ["H–O 0.99 Å, order 0.88"], "dipole_D": 0.63, "symmetry_number": 1}}, "reaction_enthalpy_at_298_K_kJ_mol": {"ωB97M-V": 90.3, "PW6B95-D3(BJ)": 85.1, "PBE0-D3(BJ)": 79.4, "r²SCAN-D4": 85.1, "range": "10.9 kJ/mol, 13% of their mean size", "signs": "agree"}, "of_which_zero_point_kJ_mol": 10.0, "reaction_entropy_at_298_K_J_mol_K": 58.4, "ωB97M-V_reaction_free_energy_at_1_bar_kJ_mol": {"100 °C": 68.2, "200 °C": 62.0, "300 °C": 56.0, "400 °C": 50.0}, "paths": [{"whole_spin": "singlet", "tries": 152, "path": "The lowest found. A lower one may exist.", "stages": [{"imaginary_mode_cm-1": "104i", "enthalpy_over_the_free_reactants_at_298_K_kJ_mol": {"ωB97M-V": 73.1, "PW6B95-D3(BJ)": 77.0, "PBE0-D3(BJ)": 73.8, "r²SCAN-D4": 73.2, "range": "3.9 kJ/mol, 5% of their mean size", "signs": "agree"}, "of_which_zero_point_kJ_mol": 1.6, "entropy_at_298_K_J_mol_K": -132.0, "parting": ["Ir–O 2.07 Å, order 0.38; summed over that group's 2 donor atoms, 0.46", "H–Cl 1.31 Å, order 0.89"], "forming": ["Ir–Cl 2.53 Å, order 0.39", "H–O 1.83 Å, order 0.05"], "charge_on_the_first_reactants_atoms_e": -0.19, "structure_Å": "Ir 0.00 0.00 0.00; C 1.33 1.10 0.61; O 2.16 1.80 0.97; C -0.87 0.20 1.61; O -1.42 0.32 2.60; O 0.92 -0.14 -1.85; C 1.67 -1.00 -2.39; C 1.87 -2.34 -2.08; H 2.62 -2.90 -2.65; C 1.11 -3.03 -1.11; O 0.17 -2.58 -0.42; C 1.41 -4.53 -0.87; F 1.71 -4.74 0.42; F 0.33 -5.27 -1.17; F 2.44 -4.99 -1.60; C 2.45 -0.40 -3.59; F 1.59 0.04 -4.52; F 3.19 0.64 -3.17; F 3.27 -1.28 -4.17; Cl -2.09 -0.95 -1.05; H -1.50 -2.12 -0.97"}], "lowest_complexes_found": [{"what": "the products' complex", "enthalpy_over_the_free_reactants_at_298_K_kJ_mol": {"ωB97M-V": -4.6, "PW6B95-D3(BJ)": -3.6, "PBE0-D3(BJ)": -8.0, "r²SCAN-D4": -7.4, "range": "4.4 kJ/mol, of values near zero", "signs": "agree"}, "entropy_at_298_K_J_mol_K": -132.3, "parting": ["Ir–O 2.12 Å, order 0.24", "H–Cl 2.20 Å, order 0.15"], "forming": ["Ir–Cl 2.34 Å, order 0.66", "H–O 1.00 Å, order 0.86"], "charge_on_the_first_reactants_atoms_e": 0.11}]}], "rates": {"°C": [100, 200, 300, 400], "log10_rate_constant_cm3_per_molecule_and_s": {"ωB97M-V": [-23.6, -21.3, -19.8, -18.7], "PW6B95-D3(BJ)": [-24.1, -21.7, -20.1, -19.0], "PBE0-D3(BJ)": [-23.7, -21.4, -19.8, -18.7], "r²SCAN-D4": [-23.6, -21.3, -19.8, -18.7], "range": [0.5, 0.4, 0.3, 0.3]}, "ωB97M-V_log10_chance_per_collision": [-14.2, -11.9, -10.5, -9.4], "ωB97M-V_limited_at_300_°C_by": "a saddle", "ωB97M-V_tunnelling_factor_at_the_highest_saddle": [1.0, 1.0, 1.0, 1.0]}, "run_times": ["search over shapes, conformers and spins, with the learned potential OrbMol-v2, 4 runs (2 to 19 atoms): 10 to 81 s each on 4 vCPUs (AMD EPYC).", "ωB97X-D3(BJ) relaxations and vibrations, and single points in four functionals, in PySCF (19 atoms): 2,594 s on 32 vCPUs (AMD EPYC).", "ωB97X-D3(BJ) relaxations and vibrations, and single points in four functionals, in PySCF (2 atoms): 8 s on 4 vCPUs (AMD EPYC).", "ωB97X-D3(BJ) relaxations and vibrations, and single points in four functionals, in PySCF, 2 runs (6 to 15 atoms): 933 to 1,696 s each on 16 vCPUs (AMD EPYC, Intel Xeon).", "search for a reaction's path, with the learned potential OrbMol-v2, 2 runs (21 atoms): 917 to 952 s each on 16 vCPUs (AMD EPYC).", "ωB97X-D3(BJ) saddle search and vibrations, and single points in four functionals, in PySCF (21 atoms): 3,135 s on 32 vCPUs (AMD EPYC).", "ωB97X-D3(BJ) relaxation of a complex, its vibrations, and single points in four functionals, in PySCF (21 atoms): 5,203 s on 32 vCPUs (Intel Xeon)."]}